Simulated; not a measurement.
{"series": "Thermal ALD on Ru(0001) from RuH2(PF3)4", "what_changes": "the co-reactant", "about": "These values are gathered from the members' own records, and the series may have further members that aren't given here. A pair of members is compared in the methods that have both. The methods disagree on it if two put it in opposite orders, each by more than any stated margin, and it's otherwise too close to tell if one is within that margin. Signs are counted likewise. A percentage is null where the mean size is within the margin. Agreement between methods doesn't show that they're right.", "quantities": [{"quantity": "the lowest temperature at which the film grows, limited or not, in K", "methods_and_checks": ["Our own mean-field simulations of thermal ALD on one face of the film, every 25 °C from 50 to 650 °C, with rate constants from plane-wave DFT: rev-vdW-DF2's structures and vibrations, and each functional's single points. Doses are 10 Pa of the precursor for 2 s and 100 Pa of each co-reactant for 10 s. optB88-vdW is close kin to rev-vdW-DF2, and RPBE has no dispersion, which can give a molecule a false barrier to landing. The model has only the film's own surface and buries free carbon only where a quantity says so, so it can miss the decomposition that ends a real window. It assumes that by-products never return, so that an uphill cycle can run, that a dose of Si or B limits itself, and that just one layer of a compound film can react in a cycle, and mixes freely. It also assumes that H and a co-reactant's own species don't crowd the precursor's, though in DFT's layers they do. Many windows rest on that, so a note gives rev-vdW-DF2's value with shared crowding where it differs. Each cycle has its own list of steps, whose choice can change a carbon-bearing precursor's growth hundreds of times, and decide whether there is any. A full layer can jam, since a step's products need their whole size in it, which can give a false lack of growth. Growth can be very sensitive to those sizes: making one residue 7% smaller cut one cycle's a hundredfold, and giving fragments that differ only in H their own sizes, in place of one, moved some onsets by over 200 K, in several functionals alike. Growth counts as the film's where it's near its composition, the precursor doesn't go on depositing with its residues, and no one foreign solid stays favoured, with over one atom a nm² of its foreign elements on the face, through all the doses (in unlimited growth, the precursor's) of the last cycle, or of most of the last ones where they swing. One usually is after some dose, so a real film may be impure. Growth doesn't count as self-limited where a longer dose of the precursor, or of a co-reactant with Al or Zn, was found to raise the deposit steeply, to several layers. All four functionals put every checked deposition from a halide, a carbonyl or RuO4 too far uphill, by about half of its enthalpy's mean size, so a lack of growth, or etching, may be false even where they agree. This model missed our pass mark against published processes (70% of each outcome right, and temperatures within 50 K, better than guessing their median and 75% in order). So did an earlier version, whose cases guided its changes. It ran at its own doses, on flat faces, and is fitted to no case, but wasn't built blind to any. Growth counted, self-limited or not, at any temperature that the paper tried, unless one foreign solid stayed favoured. The figures are rev-vdW-DF2's. Its new cases are too few for a pass. Of 6 processes that grew the metal, it grew it in 3, but all of those are just old cases with one more dose. In 6 that grew an oxide or a nitride, it grew no metal, but nothing else either. For 7 precursors, its temperatures of decomposition were a mean 219 K from the published ones (42% of the absolute temperature; +162 K with its sign), or 120 K (23%; +40 K) if their carbon can become graphite, against 85 K for guessing their median. Many of the published ones are only upper bounds, and one is disputed. On the old cases, which are no test of the changes, it grew the metal in 19 of the 24 that did (RPBE in 4, and rev-vdW-DF2 in 2 if every adsorbate crowds every other), and wrongly in 3 of the 11 that didn't. It was off by 78 K (16%; +58 K) in 18 lowest reported temperatures of growth, against 47 K for guessing, and by 267 K (50%; +255 K) in 8 of decomposition, or 126 K (24%; +37 K) with graphite, against 86 K. Temperatures outside 50 to 650 °C count as those ends, and without graphite 9 of the 15 precursors didn't decompose below 650 °C. Most of the processes that grew the metal burn the ligands of Ru, Rh or Ir, and none confirms the model's growth from a chloride, or of a silicide or an aluminide. The model also missed our pass mark on published processes for Co, Cu, Ni, Pt, W and four nitrides, with no silicide or aluminide among them. They were listed beforehand, but the model was then changed after runs on closely related cycles, and a few weren't calculated. In rev-vdW-DF2 it grew the metal in 13 of 15 that did (7 if every adsorbate crowds every other, and 4 in RPBE), though two of those were only a Cu precursor's own decomposition. The count stayed at 13 until more of nitrogen's steps were added, which made it 14, but that came after these results had been seen, so the gain is no test. It grew the metal in just 2 of 12 more that had been set aside as poorer tests. It grew a conducting nitride in 2 of 10 that did, and only from 450 °C. Of 28 that gave an oxide, another nitride or nothing, it wrongly grew the conductor in 11 (4 with that crowding), and nothing in 14. With O₂ or O₃ as the only co-reactant, all 12 processes of Co, Cu, Ni and W really gave oxides, but it gave the metal in 7. It was off by a mean 122 K (23% of the absolute temperature; +89 K with its sign) in 11 lowest reported temperatures of growth, most of all on the nitrides, against 79 K for guessing their median. In 11 temperatures of decomposition, many only bounds and none on Cu or Ni, it was off by 264 K (51%; +264 K), or 135 K (26%; +84 K) with graphite, against 66 K. Those figures count as 650 °C the 2 that didn't grow below that, and the 7 that didn't decompose (1 with graphite)."], "members": [{"member": "(CH3)2NNH2", "note": "None up to 923 K in RPBE. With shared crowding, 698 K. The cycles already deposit from 398 K in rev-vdW-DF2 (solid C), 423 K in r²SCAN+rVV10 (solid C) and 373 K in optB88-vdW (solid C), and only the favouring of that solid keeps this from counting. How much of it would form wasn't calculated.", "rev-vdW-DF2": 573.0, "r²SCAN+rVV10": 598.0, "optB88-vdW": 498.0}, {"member": "(CH3)3CNH2", "note": "None up to 923 K in rev-vdW-DF2, r²SCAN+rVV10, optB88-vdW and RPBE. The cycles already deposit from 323 K in r²SCAN+rVV10 (solid C) and 373 K in optB88-vdW (solid C), and only the favouring of that solid keeps this from counting. How much of it would form wasn't calculated."}, {"member": "CH3CH(CH3)OH", "note": "None up to 923 K in rev-vdW-DF2, r²SCAN+rVV10 and RPBE. With shared crowding, 623 K. The cycles already deposit from 323 K in rev-vdW-DF2 (solid C), 323 K in r²SCAN+rVV10 (solid C) and 323 K in optB88-vdW (solid C), and only the favouring of that solid keeps this from counting. How much of it would form wasn't calculated. ", "optB88-vdW": 548.0}, {"member": "CH3CH2I and then H2", "note": "None up to 923 K in RPBE. With shared crowding, 748 K. The cycles already deposit from 323 K in rev-vdW-DF2 (solid C), 323 K in r²SCAN+rVV10 (solid C) and 323 K in optB88-vdW (solid C), and only the favouring of that solid keeps this from counting. How much of it would form wasn't calculated. ", "rev-vdW-DF2": 598.0, "r²SCAN+rVV10": 398.0, "optB88-vdW": 523.0}, {"member": "CH3CH2OH", "note": "None up to 923 K in rev-vdW-DF2, r²SCAN+rVV10 and RPBE. The cycles already deposit from 323 K in rev-vdW-DF2 (solid C), 323 K in r²SCAN+rVV10 (solid C) and 323 K in optB88-vdW (solid C), and only the favouring of that solid keeps this from counting. How much of it would form wasn't calculated. ", "optB88-vdW": 548.0}, {"member": "CH3OH", "note": "None up to 923 K in RPBE. Perhaps lower in r²SCAN+rVV10. With shared crowding, 323 K. The cycles already deposit from 323 K in rev-vdW-DF2 (solid C) and 323 K in optB88-vdW (solid C), and only the favouring of that solid keeps this from counting. How much of it would form wasn't calculated. ", "rev-vdW-DF2": 623.0, "r²SCAN+rVV10": 323.0, "optB88-vdW": 498.0}, {"member": "H2", "note": "None up to 923 K in RPBE. Perhaps lower in rev-vdW-DF2, r²SCAN+rVV10 and optB88-vdW. ", "rev-vdW-DF2": 323.0, "r²SCAN+rVV10": 323.0, "optB88-vdW": 323.0}, {"member": "H2O", "note": "None up to 923 K in RPBE. Perhaps lower in rev-vdW-DF2 and r²SCAN+rVV10. The cycles already deposit from 323 K in optB88-vdW (solid RuO2), and only the favouring of that solid keeps this from counting. How much of it would form wasn't calculated. ", "rev-vdW-DF2": 323.0, "r²SCAN+rVV10": 323.0, "optB88-vdW": 373.0}, {"member": "HCHO", "note": "None up to 923 K in RPBE. With shared crowding, 348 K. The cycles already deposit from 348 K in rev-vdW-DF2 (solid C), 373 K in r²SCAN+rVV10 (solid C) and 348 K in optB88-vdW (solid C), and only the favouring of that solid keeps this from counting. How much of it would form wasn't calculated. ", "rev-vdW-DF2": 723.0, "r²SCAN+rVV10": 523.0, "optB88-vdW": 723.0}, {"member": "HCOOH", "note": "None up to 923 K in RPBE. With shared crowding, 398 K. The cycles already deposit from 323 K in optB88-vdW (solid C), and only the favouring of that solid keeps this from counting. How much of it would form wasn't calculated. ", "rev-vdW-DF2": 348.0, "r²SCAN+rVV10": 348.0, "optB88-vdW": 373.0}, {"member": "HI and then H2", "note": "None up to 923 K in RPBE. Perhaps lower in rev-vdW-DF2, r²SCAN+rVV10 and optB88-vdW. With shared crowding, 748 K. ", "rev-vdW-DF2": 323.0, "r²SCAN+rVV10": 323.0, "optB88-vdW": 323.0}, {"member": "N2H4", "note": "None up to 923 K in RPBE. Perhaps lower in rev-vdW-DF2, r²SCAN+rVV10 and optB88-vdW. With shared crowding, 698 K.", "rev-vdW-DF2": 323.0, "r²SCAN+rVV10": 323.0, "optB88-vdW": 323.0}, {"member": "N2O", "note": "None up to 923 K in RPBE. Perhaps lower in rev-vdW-DF2, r²SCAN+rVV10 and optB88-vdW. With shared crowding, none. Growth counts as self-limited at 250 °C in optB88-vdW, though it's unlimited at a lower temperature. Only thresholds tell the two apart, so it may still rise in step with the dose.", "rev-vdW-DF2": 323.0, "r²SCAN+rVV10": 323.0, "optB88-vdW": 323.0}, {"member": "NH3", "note": "None up to 923 K in RPBE. Perhaps lower in rev-vdW-DF2, r²SCAN+rVV10 and optB88-vdW.", "rev-vdW-DF2": 323.0, "r²SCAN+rVV10": 323.0, "optB88-vdW": 323.0}, {"member": "NH3 and then H2", "note": "None up to 923 K in RPBE. Perhaps lower in rev-vdW-DF2, r²SCAN+rVV10 and optB88-vdW. ", "rev-vdW-DF2": 323.0, "r²SCAN+rVV10": 323.0, "optB88-vdW": 323.0}, {"member": "O2", "note": "None up to 923 K in rev-vdW-DF2 and RPBE. Perhaps lower in r²SCAN+rVV10. The cycles already deposit from 323 K in rev-vdW-DF2 (solid RuO2) and 323 K in optB88-vdW (solid RuO2), and only the favouring of that solid keeps this from counting. How much of it would form wasn't calculated. RuO2 leaves as fast as its vapour pressure in the model allows at 500 °C in RPBE. That rate is an upper bound, and the pressure can be several powers of ten off, so any etching, onset or end of growth there is unsure. Growth counts as self-limited at 225 °C in r²SCAN+rVV10; 175 to 200 °C in optB88-vdW, though it's unlimited at a lower temperature. Only thresholds tell the two apart, so it may still rise in step with the dose. Up to 400 °C the film is etched as RuO4 in only some functionals (350 to 400 °C in RPBE), so that may be their error.", "r²SCAN+rVV10": 323.0, "optB88-vdW": 423.0}, {"member": "O2 and then CH3OH", "note": "None up to 923 K in RPBE. Perhaps lower in r²SCAN+rVV10. With shared crowding, none. The cycles already deposit from 323 K in rev-vdW-DF2 (solid RuO2) and 323 K in optB88-vdW (solid RuO2), and only the favouring of that solid keeps this from counting. How much of it would form wasn't calculated. RuO2 leaves as fast as its vapour pressure in the model allows at 500 °C in RPBE. That rate is an upper bound, and the pressure can be several powers of ten off, so any etching, onset or end of growth there is unsure. At 275 °C in r²SCAN+rVV10; 250 °C in optB88-vdW the cycles don't settle, but swing, and their mean is given. Such swings need the model's uniform layer, and may not be real. Up to 400 °C the film is etched as RuO4 in only some functionals (325 to 400 °C in RPBE), so that may be their error.", "rev-vdW-DF2": 373.0, "r²SCAN+rVV10": 323.0, "optB88-vdW": 348.0}, {"member": "O2 and then H2", "note": "None up to 923 K in RPBE. With shared crowding, 623 K. The cycles already deposit from 323 K in rev-vdW-DF2 (solid RuO2), 323 K in r²SCAN+rVV10 (solid RuO2) and 323 K in optB88-vdW (solid RuO2), and only the favouring of that solid keeps this from counting. How much of it would form wasn't calculated. RuO2 leaves as fast as its vapour pressure in the model allows at 500 °C in RPBE. That rate is an upper bound, and the pressure can be several powers of ten off, so any etching, onset or end of growth there is unsure. Up to 400 °C the film is etched as RuO4 in only some functionals (350 to 400 °C in RPBE), so that may be their error.", "rev-vdW-DF2": 448.0, "r²SCAN+rVV10": 498.0, "optB88-vdW": 473.0}, {"member": "O2 and then NH3", "note": "None up to 923 K in RPBE. Perhaps lower in r²SCAN+rVV10. With shared crowding, 898 K. The cycles already deposit from 323 K in rev-vdW-DF2 (solid RuO2) and 323 K in optB88-vdW (solid RuO2), and only the favouring of that solid keeps this from counting. How much of it would form wasn't calculated. RuO2 leaves as fast as its vapour pressure in the model allows at 500 °C in RPBE. That rate is an upper bound, and the pressure can be several powers of ten off, so any etching, onset or end of growth there is unsure. Growth counts as self-limited at 175 to 200 °C in optB88-vdW, though it's unlimited at a lower temperature. Only thresholds tell the two apart, so it may still rise in step with the dose. At 250 °C in optB88-vdW the cycles don't settle, but swing, and their mean is given. Such swings need the model's uniform layer, and may not be real. Up to 400 °C the film is etched as RuO4 in only some functionals (350 to 400 °C in RPBE), so that may be their error.", "rev-vdW-DF2": 923.0, "r²SCAN+rVV10": 323.0, "optB88-vdW": 423.0}, {"member": "O3", "note": "None up to 923 K in rev-vdW-DF2 and RPBE. Perhaps lower in r²SCAN+rVV10. The cycles already deposit from 323 K in rev-vdW-DF2 (solid RuO2) and 323 K in optB88-vdW (solid RuO2), and only the favouring of that solid keeps this from counting. How much of it would form wasn't calculated. Growth counts as self-limited at 175 to 200 °C in optB88-vdW, though it's unlimited at a lower temperature. Only thresholds tell the two apart, so it may still rise in step with the dose. Up to 400 °C the film is etched as RuO4 in only some functionals (350 to 400 °C in RPBE), so that may be their error.", "r²SCAN+rVV10": 323.0, "optB88-vdW": 423.0}, {"member": "O3 and then H2", "note": "None up to 923 K in RPBE. With shared crowding, 623 K. The cycles already deposit from 323 K in rev-vdW-DF2 (solid RuO2), 323 K in r²SCAN+rVV10 (solid RuO2) and 323 K in optB88-vdW (solid RuO2), and only the favouring of that solid keeps this from counting. How much of it would form wasn't calculated. Up to 400 °C the film is etched as RuO4 in only some functionals (350 to 400 °C in RPBE), so that may be their error.", "rev-vdW-DF2": 448.0, "r²SCAN+rVV10": 498.0, "optB88-vdW": 473.0}, {"member": "chd", "note": "None up to 923 K in rev-vdW-DF2, optB88-vdW and RPBE. Perhaps lower in r²SCAN+rVV10. The cycles already deposit from 323 K in rev-vdW-DF2 (solid C) and 323 K in optB88-vdW (solid C), and only the favouring of that solid keeps this from counting. How much of it would form wasn't calculated.", "r²SCAN+rVV10": 323.0}], "agreement": {"margin": 25.0, "all methods": {"on_each_member's_sign": {"agree": 18, "disagree": 0}, "on_each_pair's_order": {"agree": 57, "disagree": 12, "too_close_to_tell": 84}}, "r²SCAN+rVV10 against optB88-vdW": {"on_each_member's_sign": {"agree": 18, "disagree": 0}, "on_each_pair's_order": {"agree": 62, "disagree": 3, "too_close_to_tell": 88}, "mean_difference": -41.7, "mean_absolute_difference_as_percent_of_the_mean_size": 14.0, "mean_absolute_difference_in_changes_between_members_as_percent_of_their_mean_size": 77.2}, "rev-vdW-DF2 against optB88-vdW": {"on_each_member's_sign": {"agree": 16, "disagree": 0}, "on_each_pair's_order": {"agree": 70, "disagree": 6, "too_close_to_tell": 44}, "mean_difference": 42.2, "mean_absolute_difference_as_percent_of_the_mean_size": 13.9, "mean_absolute_difference_in_changes_between_members_as_percent_of_their_mean_size": 87.6}}}, {"quantity": "the width of the film's window of self-limited growth up to 400 °C, in K (25 for each temperature in it)", "methods_and_checks": ["Our own mean-field simulations of thermal ALD on one face of the film, every 25 °C from 50 to 650 °C, with rate constants from plane-wave DFT: rev-vdW-DF2's structures and vibrations, and each functional's single points. Doses are 10 Pa of the precursor for 2 s and 100 Pa of each co-reactant for 10 s. optB88-vdW is close kin to rev-vdW-DF2, and RPBE has no dispersion, which can give a molecule a false barrier to landing. The model has only the film's own surface and buries free carbon only where a quantity says so, so it can miss the decomposition that ends a real window. It assumes that by-products never return, so that an uphill cycle can run, that a dose of Si or B limits itself, and that just one layer of a compound film can react in a cycle, and mixes freely. It also assumes that H and a co-reactant's own species don't crowd the precursor's, though in DFT's layers they do. Many windows rest on that, so a note gives rev-vdW-DF2's value with shared crowding where it differs. Each cycle has its own list of steps, whose choice can change a carbon-bearing precursor's growth hundreds of times, and decide whether there is any. A full layer can jam, since a step's products need their whole size in it, which can give a false lack of growth. Growth can be very sensitive to those sizes: making one residue 7% smaller cut one cycle's a hundredfold, and giving fragments that differ only in H their own sizes, in place of one, moved some onsets by over 200 K, in several functionals alike. Growth counts as the film's where it's near its composition, the precursor doesn't go on depositing with its residues, and no one foreign solid stays favoured, with over one atom a nm² of its foreign elements on the face, through all the doses (in unlimited growth, the precursor's) of the last cycle, or of most of the last ones where they swing. One usually is after some dose, so a real film may be impure. Growth doesn't count as self-limited where a longer dose of the precursor, or of a co-reactant with Al or Zn, was found to raise the deposit steeply, to several layers. All four functionals put every checked deposition from a halide, a carbonyl or RuO4 too far uphill, by about half of its enthalpy's mean size, so a lack of growth, or etching, may be false even where they agree. This model missed our pass mark against published processes (70% of each outcome right, and temperatures within 50 K, better than guessing their median and 75% in order). So did an earlier version, whose cases guided its changes. It ran at its own doses, on flat faces, and is fitted to no case, but wasn't built blind to any. Growth counted, self-limited or not, at any temperature that the paper tried, unless one foreign solid stayed favoured. The figures are rev-vdW-DF2's. Its new cases are too few for a pass. Of 6 processes that grew the metal, it grew it in 3, but all of those are just old cases with one more dose. In 6 that grew an oxide or a nitride, it grew no metal, but nothing else either. For 7 precursors, its temperatures of decomposition were a mean 219 K from the published ones (42% of the absolute temperature; +162 K with its sign), or 120 K (23%; +40 K) if their carbon can become graphite, against 85 K for guessing their median. Many of the published ones are only upper bounds, and one is disputed. On the old cases, which are no test of the changes, it grew the metal in 19 of the 24 that did (RPBE in 4, and rev-vdW-DF2 in 2 if every adsorbate crowds every other), and wrongly in 3 of the 11 that didn't. It was off by 78 K (16%; +58 K) in 18 lowest reported temperatures of growth, against 47 K for guessing, and by 267 K (50%; +255 K) in 8 of decomposition, or 126 K (24%; +37 K) with graphite, against 86 K. Temperatures outside 50 to 650 °C count as those ends, and without graphite 9 of the 15 precursors didn't decompose below 650 °C. Most of the processes that grew the metal burn the ligands of Ru, Rh or Ir, and none confirms the model's growth from a chloride, or of a silicide or an aluminide. The model also missed our pass mark on published processes for Co, Cu, Ni, Pt, W and four nitrides, with no silicide or aluminide among them. They were listed beforehand, but the model was then changed after runs on closely related cycles, and a few weren't calculated. In rev-vdW-DF2 it grew the metal in 13 of 15 that did (7 if every adsorbate crowds every other, and 4 in RPBE), though two of those were only a Cu precursor's own decomposition. The count stayed at 13 until more of nitrogen's steps were added, which made it 14, but that came after these results had been seen, so the gain is no test. It grew the metal in just 2 of 12 more that had been set aside as poorer tests. It grew a conducting nitride in 2 of 10 that did, and only from 450 °C. Of 28 that gave an oxide, another nitride or nothing, it wrongly grew the conductor in 11 (4 with that crowding), and nothing in 14. With O₂ or O₃ as the only co-reactant, all 12 processes of Co, Cu, Ni and W really gave oxides, but it gave the metal in 7. It was off by a mean 122 K (23% of the absolute temperature; +89 K with its sign) in 11 lowest reported temperatures of growth, most of all on the nitrides, against 79 K for guessing their median. In 11 temperatures of decomposition, many only bounds and none on Cu or Ni, it was off by 264 K (51%; +264 K), or 135 K (26%; +84 K) with graphite, against 66 K. Those figures count as 650 °C the 2 that didn't grow below that, and the 7 that didn't decompose (1 with graphite)."], "members": [{"member": "(CH3)2NNH2", "rev-vdW-DF2": 0.0, "r²SCAN+rVV10": 0.0, "optB88-vdW": 0.0, "RPBE": 0.0}, {"member": "(CH3)3CNH2", "rev-vdW-DF2": 0.0, "r²SCAN+rVV10": 0.0, "optB88-vdW": 0.0, "RPBE": 0.0}, {"member": "CH3CH(CH3)OH", "rev-vdW-DF2": 0.0, "r²SCAN+rVV10": 0.0, "optB88-vdW": 0.0, "RPBE": 0.0}, {"member": "CH3CH2I and then H2", "rev-vdW-DF2": 0.0, "r²SCAN+rVV10": 0.0, "optB88-vdW": 0.0, "RPBE": 0.0}, {"member": "CH3CH2OH", "rev-vdW-DF2": 0.0, "r²SCAN+rVV10": 0.0, "optB88-vdW": 0.0, "RPBE": 0.0}, {"member": "CH3OH", "rev-vdW-DF2": 0.0, "r²SCAN+rVV10": 0.0, "optB88-vdW": 0.0, "RPBE": 0.0}, {"member": "H2", "rev-vdW-DF2": 0.0, "r²SCAN+rVV10": 0.0, "optB88-vdW": 0.0, "RPBE": 0.0}, {"member": "H2O", "rev-vdW-DF2": 0.0, "r²SCAN+rVV10": 0.0, "optB88-vdW": 0.0, "RPBE": 0.0}, {"member": "HCHO", "rev-vdW-DF2": 0.0, "r²SCAN+rVV10": 0.0, "optB88-vdW": 0.0, "RPBE": 0.0}, {"member": "HCOOH", "rev-vdW-DF2": 0.0, "r²SCAN+rVV10": 0.0, "optB88-vdW": 0.0, "RPBE": 0.0}, {"member": "HI and then H2", "rev-vdW-DF2": 0.0, "r²SCAN+rVV10": 0.0, "optB88-vdW": 0.0, "RPBE": 0.0}, {"member": "N2H4", "rev-vdW-DF2": 0.0, "r²SCAN+rVV10": 0.0, "optB88-vdW": 0.0, "RPBE": 0.0}, {"member": "N2O", "note": "Growth counts as self-limited at 250 °C in optB88-vdW, though it's unlimited at a lower temperature. Only thresholds tell the two apart, so it may still rise in step with the dose.", "rev-vdW-DF2": 0.0, "r²SCAN+rVV10": 0.0, "optB88-vdW": 25.0, "RPBE": 0.0}, {"member": "NH3", "rev-vdW-DF2": 0.0, "r²SCAN+rVV10": 0.0, "optB88-vdW": 0.0, "RPBE": 0.0}, {"member": "NH3 and then H2", "rev-vdW-DF2": 0.0, "r²SCAN+rVV10": 0.0, "optB88-vdW": 0.0, "RPBE": 0.0}, {"member": "O2", "note": "RuO2 leaves as fast as its vapour pressure in the model allows at 500 °C in RPBE. That rate is an upper bound, and the pressure can be several powers of ten off, so any etching, onset or end of growth there is unsure. Growth counts as self-limited at 225 °C in r²SCAN+rVV10; 175 to 200 °C in optB88-vdW, though it's unlimited at a lower temperature. Only thresholds tell the two apart, so it may still rise in step with the dose. Up to 400 °C the film is etched as RuO4 in only some functionals (350 to 400 °C in RPBE), so that may be their error.", "rev-vdW-DF2": 0.0, "r²SCAN+rVV10": 25.0, "optB88-vdW": 50.0, "RPBE": 0.0}, {"member": "O2 and then CH3OH", "note": "RuO2 leaves as fast as its vapour pressure in the model allows at 500 °C in RPBE. That rate is an upper bound, and the pressure can be several powers of ten off, so any etching, onset or end of growth there is unsure. At 275 °C in r²SCAN+rVV10; 250 °C in optB88-vdW the cycles don't settle, but swing, and their mean is given. Such swings need the model's uniform layer, and may not be real. Up to 400 °C the film is etched as RuO4 in only some functionals (325 to 400 °C in RPBE), so that may be their error.", "rev-vdW-DF2": 0.0, "r²SCAN+rVV10": 0.0, "optB88-vdW": 0.0, "RPBE": 0.0}, {"member": "O2 and then H2", "note": "RuO2 leaves as fast as its vapour pressure in the model allows at 500 °C in RPBE. That rate is an upper bound, and the pressure can be several powers of ten off, so any etching, onset or end of growth there is unsure. Up to 400 °C the film is etched as RuO4 in only some functionals (350 to 400 °C in RPBE), so that may be their error.", "rev-vdW-DF2": 0.0, "r²SCAN+rVV10": 0.0, "optB88-vdW": 0.0, "RPBE": 0.0}, {"member": "O2 and then NH3", "note": "RuO2 leaves as fast as its vapour pressure in the model allows at 500 °C in RPBE. That rate is an upper bound, and the pressure can be several powers of ten off, so any etching, onset or end of growth there is unsure. Growth counts as self-limited at 175 to 200 °C in optB88-vdW, though it's unlimited at a lower temperature. Only thresholds tell the two apart, so it may still rise in step with the dose. At 250 °C in optB88-vdW the cycles don't settle, but swing, and their mean is given. Such swings need the model's uniform layer, and may not be real. Up to 400 °C the film is etched as RuO4 in only some functionals (350 to 400 °C in RPBE), so that may be their error.", "rev-vdW-DF2": 0.0, "r²SCAN+rVV10": 0.0, "optB88-vdW": 50.0, "RPBE": 0.0}, {"member": "O3", "note": "Growth counts as self-limited at 175 to 200 °C in optB88-vdW, though it's unlimited at a lower temperature. Only thresholds tell the two apart, so it may still rise in step with the dose. Up to 400 °C the film is etched as RuO4 in only some functionals (350 to 400 °C in RPBE), so that may be their error.", "rev-vdW-DF2": 0.0, "r²SCAN+rVV10": 0.0, "optB88-vdW": 50.0, "RPBE": 0.0}, {"member": "O3 and then H2", "note": "Up to 400 °C the film is etched as RuO4 in only some functionals (350 to 400 °C in RPBE), so that may be their error.", "rev-vdW-DF2": 0.0, "r²SCAN+rVV10": 0.0, "optB88-vdW": 0.0, "RPBE": 0.0}, {"member": "chd", "rev-vdW-DF2": 0.0, "r²SCAN+rVV10": 0.0, "optB88-vdW": 0.0, "RPBE": 0.0}], "agreement": {"margin": 25.0, "all methods but RPBE": {"on_each_member's_sign": {"agree": 0, "disagree": 0, "too_close_to_tell": 22}, "on_each_pair's_order": {"agree": 0, "disagree": 0, "too_close_to_tell": 231}}, "all methods": {"on_each_member's_sign": {"agree": 0, "disagree": 0, "too_close_to_tell": 22}, "on_each_pair's_order": {"agree": 0, "disagree": 0, "too_close_to_tell": 231}}, "r²SCAN+rVV10 against rev-vdW-DF2": {"on_each_member's_sign": {"agree": 0, "disagree": 0, "too_close_to_tell": 22}, "on_each_pair's_order": {"agree": 0, "disagree": 0, "too_close_to_tell": 231}, "mean_difference": 1.14, "mean_absolute_difference_as_percent_of_the_mean_size": null, "mean_absolute_difference_in_changes_between_members_as_percent_of_their_mean_size": null}, "optB88-vdW against rev-vdW-DF2": {"on_each_member's_sign": {"agree": 0, "disagree": 0, "too_close_to_tell": 22}, "on_each_pair's_order": {"agree": 0, "disagree": 0, "too_close_to_tell": 231}, "mean_difference": 7.95, "mean_absolute_difference_as_percent_of_the_mean_size": null, "mean_absolute_difference_in_changes_between_members_as_percent_of_their_mean_size": null}, "RPBE against rev-vdW-DF2": {"on_each_member's_sign": {"agree": 0, "disagree": 0, "too_close_to_tell": 22}, "on_each_pair's_order": {"agree": 0, "disagree": 0, "too_close_to_tell": 231}, "mean_difference": 0.0, "mean_absolute_difference_as_percent_of_the_mean_size": null, "mean_absolute_difference_in_changes_between_members_as_percent_of_their_mean_size": null}}}]}